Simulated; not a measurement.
{"material": "P4/mmm FePt(100) on I-4 BAsO₄(100)", "family": "metals on semiconductors and insulators", "design": {"substrate": "BAsO4", "film": "FePt", "fit": 1}, "method": "One abrupt interface between two stoichiometric slabs in vacuum, at 0 K, with the film strained to the substrate. Indices are on the axes of each space group's standard setting. Each crystal was relaxed beforehand in r²SCAN+rVV10 in VASP. The learned potential PET-MAD ranked its faces and endings, and with D3 chose the arrangement, and but for magnetic metals and some other magnets set the film's thinning and inner displacements and each slab's far face, which DFT holds as they are. r²SCAN+rVV10 in our DFT code (PAW, 480 eV, dipole correction) relaxed up to 6 Å on each side of the interface, and the same atoms of each slab alone, for up to three pairs of endings. The values are those of the pair with the highest work of separation less the cost of its two cuts, which is the potential's less what the bare slabs gain in DFT. Band edges are those of the unstrained bulk crystals in HSE06, plus any spin–orbit shift from r²SCAN in VASP, lined up by the atoms' potentials in each slab's middle, and followed to the interface along any field there.", "check_against_measurements": {"summary": "The barriers were compared with published measurements on 249 pairs, whatever face was measured and with a pair's two barriers related by its measured gap, and were 0.45 eV off for electrons and 0.53 for holes (root mean square), with the largest misses on wide gaps. Their differences between two substrates under one metal beat predicting none, though for electrons only narrowly without the gaps of over 5 eV, but those between two metals on one substrate didn't: they were 0.44 eV off against 0.38, though 70% of those measured at 0.2 eV or more had the right sign. The works were compared with those of 62 pairs, mostly from liquid drops on ceramics or glass and then raised by 28% (the median by which the solid metals' calculated surface energies exceed their liquids' measured surface tensions), and were 0.76 J/m² too high on average, most of all on nitrides, SiC and diamond, and their differences were worse than predicting none (1.04 against 0.54 J/m²). The dipole is unchecked. Where two metals' barriers were calculated to differ by 0.65 eV or more, the measured difference was typically a third of that, so a ranking of metals is the calculation's, and may not hold in real contacts. The 25 electron barriers that were calculated at 0.6 eV or less, with 1.5 eV or more for holes, were 0.5 eV too low on average. About a fifth of the library was added after this comparison: most of its magnets, ordered alloys and semimetals, every crystal of over 24 atoms, and those with Pr, Nd or a noble gas. Eleven electron barriers with those metals, seven of them Cr's, were then 0.77 eV off, or 0.43 without Cr on BN, which was 2.2 eV too low. Three more were stopped unfinished.", "properties": {"electron barrier": {"bar": "missed, with an error in a change of substrate of 0.63 eV, against a bar of 0.40 and 1.31 for predicting no change", "least_change_taken_as_resolved": "0.65 eV"}, "hole barrier": {"bar": "missed, with an error in a change of substrate of 0.80 eV, against a bar of 0.40 and 1.71 for predicting no change", "least_change_taken_as_resolved": "0.8 eV"}}, "failed": {"a barrier's change between two metals on one substrate": "an error of 0.44 eV, against a bar of 0.40 and 0.38 for predicting no change", "work of separation": "an error in a change of 1.04 J/m², against a bar of 0.45 and 0.54 for predicting no change"}}, "known_limit": "Against measurements of liquid metals on crystals with a gap, this method's works of separation did worse than predicting no change. They are those of ideal, clean faces, and can be many times the measured ones, above all on diamond, SiC and nitrides. Our DFT code often warns that a k-mesh, which is shifted off Γ, lacks the crystal's symmetry. For 107 bulk crystals with that warning, the HSE06 gaps were within 0.1 eV of VASP's. Its effect on the slabs is untested.", "warnings": ["Nothing tests how far the two crystals would react in time, or whether this interface could be grown. Other faces, endings or oxygen contents can give very different values."], "caution": "Some of these results are doubtful; see the notes after them.", "substrate": {"formula": "BAsO4", "space_group": "I-4", "lattice_lengths_A": [4.447, 4.447, 6.805], "face": "(100)", "cells_in_the_ending": 1, "outer_planes_before_relaxing": "O, O at 0.5 Å, BAs at 1.2 Å, O₂ at 2.1 Å (the cut goes through a plane of O₃, and leaves it partly filled, with O)", "on_the_relaxed_bare_face": "each element's outermost atom lies at a depth of 0.0 Å for O, 1.1 Å for As and 1.6 Å for B", "hse06_gap_eV": 6.74, "r2scan_rvv10_gap_without_spin_orbit_coupling_eV": 5.36, "spin_orbit_coupling_included": true, "bare_ionisation_energy_eV": 11.2, "bare_electron_affinity_eV": 4.46}, "film": {"formula": "FePt", "space_group": "P4/mmm", "lattice_lengths_A": [2.727, 2.727, 3.709], "face": "(100)", "cells_in_the_ending": 1, "outer_planes_before_relaxing": "Fe, Pt at 1.4 Å, Fe at 2.7 Å", "on_the_relaxed_bare_face": "each element's outermost atom lies at a depth of 0.0 Å for Fe and 1.1 Å for Pt", "note": "The lattice lengths are the unstrained crystal's, and the bare levels the strained film's.", "bare_work_function_eV": 3.94}, "fit": "3 cells of FePt(100) on 1 of BAsO₄(100), with [011] along [010], in 30.3 Å² and 84 atoms; the film is strained by +3.7% and −3.8% in the plane and +0.1% along its normal", "values": {"electron_barrier_eV": 2.12, "hole_barrier_eV": 4.62, "work_of_separation_J_per_m2": 1.72, "shortest_distance_across_A": 1.87, "interface_dipole_eV": -2.63}, "standard_errors": {}, "definitions": {"electron_barrier_eV": "The substrate's conduction edge less the Fermi level.", "hole_barrier_eV": "The Fermi level less the substrate's valence edge.", "work_of_separation_J_per_m2": "The energy to part the interface into two relaxed slabs, with the film still strained.", "shortest_distance_across_A": "The shortest distance between an atom of the substrate and one of the film.", "interface_dipole_eV": "How far joining raises the film's levels against the substrate's, from where a common vacuum level puts them."}, "search": ["the learned potential PET-MAD, with D3's dispersion, relaxed 32 placings of 2 pairs of endings, and has a work of separation of 4.02 J/m² for this one", "BAsO₄ ends, before relaxing and in one cell of its face, in O, O at 0.5 Å, BAs at 1.2 Å, O₂ at 2.1 Å (the cut goes through a plane of O₃, and leaves it partly filled, with O)", "FePt ends, before relaxing and in one cell of its face, in Fe, Pt at 1.4 Å, Fe at 2.7 Å", "FePt's (100) is (110) on the fcc-like axes that are often used for it", "the potential has no spin, and was given Cr in place of Fe", "in the search, ferromagnetic FePt kept its bulk's structure throughout"], "other_endings": [], "bonding": "shortest distance across 1.87 Å (Fe–O, the film's atom first); contacts within 1.17 times their covalent radii and 0.7 Å of both atoms' shortest: Fe–O 13.2 per nm² at 1.87–1.98 Å, Pt–O 3.3 per nm² at 2.25 Å, Fe–As 6.6 per nm² at 2.50–2.51 Å", "structure": {"cell_A": [[4.447, 0.0, 0.0], [0.0, 6.805, 0.0], [0.0, 0.0, 48.0]], "symbols": "O O B As O O O O B As O O O O B As O O O O B As O O O O B As O O O O B As O O O O B As O O O O B As O O O O B As O O Pt Fe Pt Fe Pt Fe Pt Fe Pt Fe Pt Fe Pt Fe Pt Fe Pt Fe Pt Fe Pt Fe Pt Fe Pt Fe Pt Fe Pt Fe", "substrate_atoms": 54, "positions_from_the_learned_potential_A": [[2.96, 4.06, 7.16], [0.92, 5.93, 7.86], [0.14, 6.54, 8.8], [2.28, 4.95, 8.3], [3.29, 6.2, 9.05], [0.7, 0.79, 9.51], [1.55, 4.26, 9.7], [3.2, 2.6, 9.98], [2.21, 3.44, 10.69], [4.42, 1.73, 10.73], [1.21, 2.64, 11.42], [2.95, 4.21, 11.71], [3.71, 0.8, 11.95], [0.99, 6.01, 12.22], [0.0, 0.0, 12.94], [2.22, 5.1, 12.94], [3.46, 6.01, 13.68], [0.73, 0.8, 13.94], [1.49, 4.2, 14.18], [3.22, 2.6, 14.43], [2.22, 3.4, 15.17], [0.0, 1.7, 15.17], [1.23, 2.6, 15.9], [2.96, 4.2, 16.16], [3.71, 0.8, 16.4], [0.99, 6.01, 16.66], [0.0, 0.0, 17.39], [2.22, 5.1, 17.39], [3.46, 6.01, 18.13], [0.73, 0.8, 18.38], [1.49, 4.2, 18.62], [3.22, 2.6, 18.88], [2.22, 3.4, 19.62], [0.0, 1.7, 19.62], [1.23, 2.6, 20.35], [2.96, 4.2, 20.61], [3.71, 0.8, 20.85], [0.99, 6.01, 21.11], [4.44, 6.8, 21.81], [2.23, 5.11, 21.83], [3.46, 6.02, 22.56], [0.74, 0.82, 22.79], [1.52, 4.28, 23.13], [3.28, 2.77, 23.38], [2.24, 3.5, 24.15], [0.04, 1.77, 23.97], [1.27, 2.57, 24.77], [2.8, 4.23, 25.27], [3.71, 0.81, 25.17], [0.91, 5.95, 25.67], [4.28, 6.68, 26.0], [1.74, 4.63, 26.63], [3.66, 6.61, 27.24], [0.67, 2.04, 27.43], [0.61, 5.53, 40.84], [2.83, 5.53, 39.47], [0.61, 5.53, 38.11], [2.83, 5.53, 36.74], [0.61, 5.53, 35.38], [2.83, 5.53, 34.01], [0.61, 5.53, 32.65], [2.83, 5.53, 31.28], [0.61, 5.53, 29.92], [2.83, 5.53, 28.55], [2.09, 0.99, 40.84], [4.31, 0.99, 39.47], [2.09, 0.99, 38.11], [4.31, 0.99, 36.74], [2.09, 0.99, 35.38], [4.31, 0.99, 34.01], [2.09, 0.99, 32.65], [4.31, 0.99, 31.28], [2.09, 0.99, 29.92], [4.31, 0.99, 28.55], [3.57, 3.26, 40.84], [1.35, 3.26, 39.47], [3.57, 3.26, 38.11], [1.35, 3.26, 36.74], [3.57, 3.26, 35.38], [1.35, 3.26, 34.01], [3.57, 3.26, 32.65], [1.35, 3.26, 31.28], [3.57, 3.26, 29.92], [1.35, 3.26, 28.55]], "relaxed_positions_A": [[2.96, 4.06, 7.16], [0.92, 5.93, 7.86], [0.14, 6.54, 8.8], [2.28, 4.95, 8.3], [3.29, 6.2, 9.05], [0.7, 0.79, 9.51], [1.55, 4.26, 9.7], [3.2, 2.6, 9.98], [2.21, 3.44, 10.69], [4.42, 1.73, 10.73], [1.21, 2.64, 11.42], [2.95, 4.21, 11.71], [3.71, 0.8, 11.95], [0.99, 6.01, 12.22], [0.0, 0.0, 12.94], [2.22, 5.1, 12.94], [3.46, 6.01, 13.68], [0.73, 0.8, 13.94], [1.49, 4.2, 14.18], [3.22, 2.6, 14.43], [2.22, 3.4, 15.17], [0.0, 1.7, 15.17], [1.23, 2.6, 15.9], [2.96, 4.2, 16.16], [3.71, 0.8, 16.4], [0.99, 6.01, 16.66], [0.0, 0.0, 17.39], [2.22, 5.1, 17.39], [3.46, 6.01, 18.13], [0.73, 0.8, 18.38], [1.49, 4.2, 18.62], [3.22, 2.6, 18.88], [2.22, 3.4, 19.62], [0.0, 1.7, 19.62], [1.23, 2.6, 20.35], [2.96, 4.2, 20.61], [3.71, 0.8, 20.85], [0.99, 6.01, 21.11], [4.45, 6.8, 21.83], [2.23, 5.11, 21.84], [3.46, 6.01, 22.56], [0.74, 0.81, 22.79], [1.53, 4.24, 23.11], [3.37, 2.81, 23.37], [2.3, 3.49, 24.13], [0.07, 1.76, 24.0], [1.36, 2.52, 24.75], [2.8, 4.27, 25.24], [3.73, 0.92, 25.24], [0.98, 6.09, 25.64], [4.29, 6.73, 26.04], [1.57, 4.61, 26.48], [3.66, 6.52, 27.21], [1.42, 1.57, 27.92], [0.61, 5.44, 40.82], [2.84, 5.44, 39.46], [0.61, 5.44, 38.1], [2.84, 5.44, 36.73], [0.61, 5.44, 35.37], [2.84, 5.44, 34.0], [0.61, 5.44, 32.65], [2.84, 5.45, 31.28], [0.63, 5.44, 29.9], [2.81, 5.34, 28.52], [2.1, 0.9, 40.82], [4.32, 0.9, 39.46], [2.1, 0.9, 38.1], [4.32, 0.9, 36.73], [2.1, 0.9, 35.37], [4.32, 0.9, 34.0], [2.1, 0.9, 32.65], [4.31, 0.91, 31.31], [2.11, 0.9, 29.95], [4.27, 0.91, 28.67], [3.58, 3.17, 40.82], [1.36, 3.17, 39.46], [3.58, 3.17, 38.1], [1.36, 3.17, 36.73], [3.58, 3.17, 35.37], [1.36, 3.17, 34.0], [3.58, 3.17, 32.65], [1.37, 3.19, 31.29], [3.58, 3.19, 29.9], [1.37, 3.3, 28.61]], "largest_force_eV_per_A": 0.049}, "notes_on_the_results": {"warnings": ["BAsO₄'s bare levels, and so the dipole, are those of its partly filled plane, and may be far from a real surface's. So may the line-up, where the crystals hardly bond.", "The joined cell has rearranged, moving an atom of O in BAsO₄ by 2.7 Å, and another search could end elsewhere.", "The crystals have begun to react or mix, and the values include that. These atoms have lost at least half of their shortest bonds to their own crystal, and are bonded to the other: 1 As of BAsO₄ (from O to Fe) and 2 O of BAsO₄ (from As to Fe)."]}, "run_times": ["structure search with the learned potential PET-MAD and D3 (84 atoms): 198 s on 16 vCPUs (Intel Xeon).", "r²SCAN+rVV10 potentials and edges of a bulk crystal in our DFT code (6 atoms): 5 s on 16 vCPUs (AMD EPYC).", "HSE06 band edges of a bulk crystal in our DFT code (6 atoms): 12 s on 16 vCPUs (Intel Xeon).", "r²SCAN+rVV10 relaxation of a slab in our DFT code, 4 runs (30 to 84 atoms): 57 to 2,296 s each on 16 vCPUs (AMD EPYC).", "r²SCAN+rVV10 single point of a slab in our DFT code, 3 runs (30 to 84 atoms): 46 to 462 s each on 16 vCPUs (AMD EPYC)."]}